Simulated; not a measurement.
{"material": "Pa-3 CoS₂(100) on F-43m GaP(100)", "family": "metals on semiconductors and insulators", "design": {"substrate": "GaP", "film": "CoS2", "fit": 1}, "method": "One abrupt interface between two stoichiometric slabs in vacuum, at 0 K, with the film strained to the substrate. Indices are on the axes of each space group's standard setting. Each crystal was relaxed beforehand in r²SCAN+rVV10 in VASP. The learned potential PET-MAD ranked its faces and endings, and with D3 chose the arrangement, and but for magnetic metals and some other magnets set the film's thinning and inner displacements and each slab's far face, which DFT holds as they are. r²SCAN+rVV10 in our DFT code (PAW, 480 eV, dipole correction) relaxed up to 6 Å on each side of the interface, and the same atoms of each slab alone, for up to three pairs of endings. The values are those of the pair with the highest work of separation less the cost of its two cuts, which is the potential's less what the bare slabs gain in DFT. Band edges are those of the unstrained bulk crystals in HSE06, plus any spin–orbit shift from r²SCAN in VASP, lined up by the atoms' potentials in each slab's middle, and followed to the interface along any field there.", "check_against_measurements": {"summary": "The barriers were compared with published measurements on 249 pairs, whatever face was measured and with a pair's two barriers related by its measured gap, and were 0.45 eV off for electrons and 0.53 for holes (root mean square), with the largest misses on wide gaps. Their differences between two substrates under one metal beat predicting none, though for electrons only narrowly without the gaps of over 5 eV, but those between two metals on one substrate didn't: they were 0.44 eV off against 0.38, though 70% of those measured at 0.2 eV or more had the right sign. The works were compared with those of 62 pairs, mostly from liquid drops on ceramics or glass and then raised by 28% (the median by which the solid metals' calculated surface energies exceed their liquids' measured surface tensions), and were 0.76 J/m² too high on average, most of all on nitrides, SiC and diamond, and their differences were worse than predicting none (1.04 against 0.54 J/m²). The dipole is unchecked. Where two metals' barriers were calculated to differ by 0.65 eV or more, the measured difference was typically a third of that, so a ranking of metals is the calculation's, and may not hold in real contacts. The 25 electron barriers that were calculated at 0.6 eV or less, with 1.5 eV or more for holes, were 0.5 eV too low on average. About a fifth of the library was added after this comparison: most of its magnets, ordered alloys and semimetals, every crystal of over 24 atoms, and those with Pr, Nd or a noble gas. Eleven electron barriers with those metals, seven of them Cr's, were then 0.77 eV off, or 0.43 without Cr on BN, which was 2.2 eV too low. Three more were stopped unfinished.", "properties": {"electron barrier": {"bar": "missed, with an error in a change of substrate of 0.63 eV, against a bar of 0.40 and 1.31 for predicting no change", "least_change_taken_as_resolved": "0.65 eV"}, "hole barrier": {"bar": "missed, with an error in a change of substrate of 0.80 eV, against a bar of 0.40 and 1.71 for predicting no change", "least_change_taken_as_resolved": "0.8 eV"}}, "failed": {"a barrier's change between two metals on one substrate": "an error of 0.44 eV, against a bar of 0.40 and 0.38 for predicting no change", "work of separation": "an error in a change of 1.04 J/m², against a bar of 0.45 and 0.54 for predicting no change"}}, "known_limit": "Against measurements of liquid metals on crystals with a gap, this method's works of separation did worse than predicting no change. They are those of ideal, clean faces, and can be many times the measured ones, above all on diamond, SiC and nitrides. Our DFT code often warns that a k-mesh, which is shifted off Γ, lacks the crystal's symmetry. For 107 bulk crystals with that warning, the HSE06 gaps were within 0.1 eV of VASP's. Its effect on the slabs is untested.", "warnings": ["r²SCAN often makes a magnetic metal's moments too large, as it may CoS₂'s.", "Nothing tests how far the two crystals would react in time, or whether this interface could be grown. Other faces, endings or oxygen contents can give very different values."], "caution": "Some of these results are doubtful; see the notes after them.", "substrate": {"formula": "GaP", "space_group": "F-43m", "lattice_lengths_A": [5.434, 5.434, 5.434], "face": "(100)", "cells_in_the_ending": 2, "outer_planes_before_relaxing": "Ga, P₂ at 1.4 Å, Ga₂ at 2.7 Å", "on_the_relaxed_bare_face": "each element's outermost atom lies at a depth of 0.0 Å for Ga and 0.2 Å for P", "hse06_gap_eV": 2.21, "r2scan_rvv10_gap_without_spin_orbit_coupling_eV": 1.79, "spin_orbit_coupling_included": true, "bare_ionisation_energy_eV": 5.29, "bare_electron_affinity_eV": 3.08}, "film": {"formula": "CoS2", "space_group": "Pa-3", "lattice_lengths_A": [5.504, 5.504, 5.504], "face": "(100)", "cells_in_the_ending": 1, "outer_planes_before_relaxing": "S₂, Co₂ at 0.6 Å, S₂ at 1.2 Å, S₂ at 2.8 Å", "on_the_relaxed_bare_face": "each element's outermost atom lies at a depth of 0.0 Å for S and 0.7 Å for Co", "note": "The lattice lengths are the unstrained crystal's, and the bare levels the strained film's.", "bare_work_function_eV": 4.68}, "fit": "1 cell of CoS₂(100) on 2 of GaP(100), with [001] along [001], in 29.5 Å² and 58 atoms; the film is strained by −1.3% and −1.3% in the plane and +1.4% along its normal", "values": {"electron_barrier_eV": 1.67, "hole_barrier_eV": 0.54, "work_of_separation_J_per_m2": 0.73, "shortest_distance_across_A": 2.58, "interface_dipole_eV": -0.06}, "standard_errors": {}, "definitions": {"electron_barrier_eV": "The substrate's conduction edge less the Fermi level.", "hole_barrier_eV": "The Fermi level less the substrate's valence edge.", "work_of_separation_J_per_m2": "The energy to part the interface into two relaxed slabs, with the film still strained.", "shortest_distance_across_A": "The shortest distance between an atom of the substrate and one of the film.", "interface_dipole_eV": "How far joining raises the film's levels against the substrate's, from where a common vacuum level puts them."}, "search": ["the learned potential PET-MAD, with D3's dispersion, relaxed 32 placings of 2 pairs of endings, and has a work of separation of 0.73 J/m² for this one", "GaP(100) is made neutral by a partly filled outer plane, and ends, before relaxing and in 2 cells of its face, in Ga, P₂ at 1.4 Å, Ga₂ at 2.7 Å", "CoS₂ ends, before relaxing and in one cell of its face, in S₂, Co₂ at 0.6 Å, S₂ at 1.2 Å, S₂ at 2.8 Å", "the potential has no spin, and was given Ni in place of Co", "in the search, magnetic CoS₂ kept its bulk's structure throughout"], "other_endings": ["in the same DFT with GaP ending in P, Ga₂ at 1.4 Å, P₂ at 2.7 Å, which ranks 0.28 J/m² behind: electron barrier 1.06 eV, hole barrier 1.15 eV, dipole −0.87 eV and work of separation 0.81 J/m², with a bare ionisation energy of 6.71 eV for GaP and Co–P nearest across (its joined cell's furthest atom, of P, moved 0.71 Å; less sure, for states deep in a bare slab's gap and moments that reversed or collapsed)"], "bonding": "shortest distance across 2.58 Å (Co–Ga, the film's atom first); contacts within 1.17 times their covalent radii and 0.7 Å of both atoms' shortest: Co–Ga 3.4 per nm² at 2.58 Å, S–Ga 3.4 per nm² at 2.60 Å", "magnetism": ["bulk CoS₂ is ferromagnetic, with 1.0 µB on Co and 1.0 µB for each formula unit, which came lowest from 6 collinear starts in VASP's r²SCAN before it was relaxed, by 59 meV for each magnetic atom; longer and non-collinear orders weren't tried, and the real crystal's may differ", "in our DFT code's spheres, which differ from VASP's, its magnetic atoms nearest the interface have 1.0 µB on Co, against 1.0 µB on Co at the bare face; inside the slab they have 1.0 µB on Co", "with spins started as in the bulk, the joined cell has 10.0 µB, and its parts 10.0"], "moments_of_the_structures_atoms_bohr_magnetons": [0.0, 0.0, 0.0, 0.0, 0.0, 0.0, 0.0, 0.0, 0.0, 0.0, 0.0, 0.0, 0.0, 0.0, 0.0, 0.0, 0.0, 0.0, 0.0, 0.0, 0.0, 0.01, 0.01, 0.01, 0.01, 0.02, 0.04, 0.0, -0.04, -0.04, 1.07, 1.07, -0.03, -0.03, 0.01, 0.01, 0.97, 0.97, -0.01, -0.01, -0.01, -0.01, 1.01, 1.02, -0.0, -0.0, -0.01, -0.01, 1.04, 0.97, -0.0, 0.01, -0.03, -0.01, 0.99, 1.01, -0.04, -0.03], "structure": {"cell_A": [[3.843, 3.843, 0.0], [-3.843, 3.843, 0.0], [0.0, 0.0, 44.8]], "symbols": "Ga P P Ga Ga P P Ga Ga P P Ga Ga P P Ga Ga P P Ga Ga P P Ga Ga P P Ga S S Co Co S S S S Co Co S S S S Co Co S S S S Co Co S S S S Co Co S S", "substrate_atoms": 28, "positions_from_the_learned_potential_A": [[1.92, 1.92, 6.78], [-1.92, 3.59, 6.91], [1.92, 4.1, 6.91], [-3.84, 3.84, 8.35], [0.0, 3.84, 8.35], [-0.0, 5.76, 9.74], [0.01, 1.92, 9.74], [-1.92, 5.76, 11.09], [-1.92, 1.92, 11.09], [-1.92, 3.84, 12.45], [1.92, 3.84, 12.45], [-0.0, 0.0, 13.8], [0.0, 3.84, 13.8], [0.0, 5.76, 15.16], [0.0, 1.92, 15.16], [-1.92, 5.76, 16.52], [-1.92, 1.92, 16.52], [-1.92, 3.84, 17.88], [1.92, 3.84, 17.88], [3.84, 3.85, 19.25], [0.01, 3.84, 19.24], [-0.01, 5.76, 20.59], [0.01, 1.93, 20.59], [-1.92, 5.74, 21.98], [-1.93, 1.96, 21.95], [-2.1, 3.82, 23.43], [2.19, 3.87, 23.27], [0.07, 3.76, 24.01], [-0.74, 4.68, 38.02], [-1.58, 1.68, 38.02], [1.18, 3.6, 37.41], [-2.66, 3.6, 37.41], [-0.74, 6.37, 36.8], [0.1, 1.68, 36.8], [-1.82, 3.6, 35.23], [1.18, 4.45, 35.23], [-0.74, 1.68, 34.62], [-0.74, 5.53, 34.62], [-3.5, 3.6, 34.01], [1.18, 2.76, 34.01], [-0.74, 4.68, 32.44], [-1.58, 1.68, 32.44], [1.18, 3.6, 31.83], [-2.66, 3.6, 31.83], [-0.74, 6.37, 31.22], [0.1, 1.68, 31.22], [-1.82, 3.6, 29.65], [1.18, 4.45, 29.65], [-0.74, 1.68, 29.04], [-0.74, 5.53, 29.04], [-3.5, 3.6, 28.43], [1.18, 2.76, 28.43], [-0.74, 4.68, 26.86], [-1.58, 1.68, 26.86], [1.18, 3.6, 26.25], [-2.66, 3.6, 26.25], [-0.74, 6.37, 25.64], [0.1, 1.68, 25.64]], "relaxed_positions_A": [[1.92, 1.92, 6.78], [-1.92, 3.59, 6.91], [1.92, 4.1, 6.91], [-3.84, 3.84, 8.35], [0.0, 3.84, 8.35], [-0.0, 5.76, 9.74], [0.01, 1.92, 9.74], [-1.92, 5.76, 11.09], [-1.92, 1.92, 11.09], [-1.92, 3.84, 12.45], [1.92, 3.84, 12.45], [0.0, 0.0, 13.8], [0.0, 3.84, 13.8], [0.0, 5.76, 15.16], [0.0, 1.92, 15.16], [-1.92, 5.76, 16.52], [-1.92, 1.92, 16.52], [-1.92, 3.84, 17.88], [1.92, 3.84, 17.88], [3.83, 3.85, 19.25], [0.0, 3.84, 19.24], [-0.04, 5.76, 20.61], [-0.01, 1.93, 20.62], [-1.95, 5.74, 22.03], [-1.96, 1.96, 21.96], [-2.13, 3.81, 23.46], [2.16, 3.9, 23.33], [0.03, 3.75, 24.0], [-0.72, 4.69, 38.02], [-1.56, 1.69, 38.02], [1.2, 3.61, 37.41], [-2.64, 3.61, 37.41], [-0.72, 6.38, 36.8], [0.13, 1.69, 36.8], [-1.8, 3.61, 35.23], [1.2, 4.45, 35.23], [-0.72, 1.69, 34.62], [-0.72, 5.53, 34.62], [-3.48, 3.61, 34.01], [1.2, 2.77, 34.01], [-0.72, 4.69, 32.44], [-1.56, 1.69, 32.44], [1.2, 3.61, 31.83], [-2.64, 3.61, 31.83], [-0.72, 6.38, 31.21], [0.13, 1.69, 31.21], [-1.8, 3.6, 29.62], [1.2, 4.46, 29.63], [-0.73, 1.68, 29.02], [-0.73, 5.51, 29.03], [-3.51, 3.59, 28.41], [1.2, 2.73, 28.44], [-0.69, 4.64, 26.81], [-1.59, 1.7, 26.73], [1.25, 3.57, 26.26], [-2.65, 3.61, 26.17], [-0.68, 6.37, 25.56], [0.2, 1.71, 25.6]], "largest_force_eV_per_A": 0.07}, "notes_on_the_results": {"warnings": ["GaP's bare levels, and so the dipole, are those of its partly filled plane, and may be far from a real surface's. So may the line-up, where the crystals hardly bond."]}, "run_times": ["structure search with the learned potential PET-MAD and D3 (58 atoms): 153 s on 16 vCPUs (AMD EPYC).", "r²SCAN+rVV10 potentials and edges of a bulk crystal in our DFT code (2 atoms): 3 s on 16 vCPUs (AMD EPYC).", "HSE06 band edges of a bulk crystal in our DFT code (2 atoms): 8 s on 16 vCPUs (Intel Xeon).", "r²SCAN+rVV10 relaxation of a slab in our DFT code, 4 runs (28 to 58 atoms): 42 to 468 s each on 16 vCPUs (Intel Xeon).", "r²SCAN+rVV10 single point of a slab in our DFT code, 5 runs (28 to 58 atoms): 33 to 241 s each on 16 vCPUs (Intel Xeon).", "r²SCAN+rVV10 relaxation of a slab in our DFT code (58 atoms): 1,464 s on 16 vCPUs (Intel Xeon)."]}